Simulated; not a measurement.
{"formula": "Ca3Ni8Au", "space_group": "R3m", "property": "Bader charges", "method": {"name": "r²SCAN, with Bader's analysis of the density", "program": "our DFT code", "known_error": "In our tests on over 100 crystals, our DFT code's and VASP's mean charges of an element differed by 0.01 e in the median, and by about 0.3 e at most, in perchlorates, where our DFT code's match a calculation with all the electrons."}, "notes": ["Sites are numbered by element in the order of the structure's list, and are given only where an element's atoms differ by 0.05 e or more.", "A Bader charge is not an oxidation state: in a salt it's usually smaller, and in an alloy it also counts how the atoms share the space.", "Our own script averages the atoms' charges, and gives any maximum of the density on a bond between two like atoms of a non-metal or metalloid to those atoms.", "Electrons between the atoms, as in an electride, count as an atom's unless the density has a maximum there.", "The values leave out spin–orbit coupling."], "caution": "The crystal's structure or ground state is in some doubt; see the notes after the results.", "structure": {"cell": {"a": 4.955, "c": 24.382}, "sites": [["Ca", "3a", 0, 0, 0], ["Ca", "3a", 0, 0, 0.1282], ["Ca", "3a", 0, 0, 0.5089], ["Ni", "3a", 0, 0, 0.316], ["Ni", "3a", 0, 0, 0.8163], ["Ni", "9b", 0.1686, 0.8314, 0.3977], ["Ni", "9b", 0.166, 0.834, 0.9011], ["Au", "3a", 0, 0, 0.6306]], "relaxed_in": "r²SCAN", "starting_structure": "a guess, made by putting other elements into a known structure and scaling its cell"}, "values": {"mean_charges_e": {"Ca": 1.27, "Ni": -0.39, "Au": -0.67}, "charges_of_unlike_sites_e": {"Ni1": -0.2, "Ni2": -0.59, "Ni3": -0.45, "Ni4": -0.34}, "mean_basin_volumes_Å3": {"Ca": 11.9, "Ni": 14.5, "Au": 21.0}}, "ground_state": {"method": "r²SCAN", "program": "our DFT code", "energy_above_hull_meV_per_atom": 102, "magnetic_order": "ferromagnetic", "kind_of_order_is_decided_in_this_method": false}, "notes_on_the_results": {"notes": ["The remaining notes are on the crystal's structure and ground state.", "The magnetic order is undecided, since the lowest states are too close to rank with confidence. DFT often gives a metal weak moments that the real one lacks, so this one's may not be real."]}, "run_times": {"this_property": ["Our DFT code, r²SCAN single point with Bader charges (12 atoms, 512 k-points, spin-polarised): 55 s on 16 vCPUs (AMD EPYC)."]}}